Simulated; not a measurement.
{"material": "C2/c Ba₂ZnO₃(001) on Pm-3m SrTiO₃(100)", "family": "junctions of semiconductors and insulators", "design": {"substrate": "SrTiO3", "film": "Ba2ZnO3", "fit": 1}, "method": "One abrupt interface between two stoichiometric slabs in vacuum, at 0 K, with the film strained to the substrate. Indices are on the axes of each space group's standard setting. Each crystal was relaxed beforehand in r²SCAN+rVV10 in VASP. The learned potential PET-MAD ranked its faces and endings, and with D3 chose the arrangement, and but for magnetic metals and some other magnets set the film's thinning and inner displacements and each slab's far face, which DFT holds as they are. r²SCAN+rVV10 in our DFT code (PAW, 480 eV, dipole correction) relaxed up to 6 Å on each side of the interface, and the same atoms of each slab alone, for up to three pairs of endings. The values are those of the pair with the highest work of separation less the cost of its two cuts, which is the potential's less what the bare slabs gain in DFT. Band edges are those of the unstrained bulk crystals in HSE06, plus any spin–orbit shift from r²SCAN in VASP, lined up by the atoms' potentials in each slab's middle, and followed to the interface along any field there.", "check_against_measurements": {"summary": "The valence offsets were compared with published measurements on 103 pairs, whatever face was measured, and the conduction offsets on 40, many of them derived from measured gaps. They were 0.91 and 0.93 eV off (root mean square). Half of the valence offsets were within 0.38 eV, but 19 missed by over 1 eV, and the worst by 3.9 eV. Sorted afterwards, those with a face that is said to be made neutral by a partly filled plane, or with a warning of a field, did no better than predicting no change, and those with a gap of over 6 eV were about 1.2 eV off. The work and the dipole are unchecked. About a fifth of the library was added after this comparison: most of its magnets, ordered alloys and semimetals, every crystal of over 24 atoms, and those with Pr, Nd or a noble gas.", "properties": {"valence offset": {"bar": "missed, with a mean error in a change of 0.92 eV, against a bar of 0.35 and 1.76 for predicting no change", "least_change_taken_as_resolved": "0.95 eV"}, "conduction offset": {"bar": "missed, with a mean error in a change of 0.70 eV, against a bar of 0.35 and 1.42 for predicting no change", "least_change_taken_as_resolved": "0.95 eV"}}}, "known_limit": "Our DFT code often warns that a k-mesh, which is shifted off Γ, lacks the crystal's symmetry. For 107 bulk crystals with that warning, the HSE06 gaps were within 0.1 eV of VASP's. Its effect on the slabs is untested.", "warnings": ["Nothing tests how far the two crystals would react in time, or whether this interface could be grown. Other faces, endings or oxygen contents can give very different values."], "caution": "Some of these results are doubtful; see the notes after them.", "substrate": {"formula": "SrTiO3", "space_group": "Pm-3m", "lattice_lengths_A": [3.902, 3.902, 3.902], "face": "(100)", "cells_in_the_ending": 1, "outer_planes_before_relaxing": "TiO₂, SrO at 2.0 Å", "on_the_relaxed_bare_face": "each element's outermost atom lies at a depth of 0.0 Å for O, 0.1 Å for Ti and 1.8 Å for Sr", "hse06_gap_eV": 3.34, "r2scan_rvv10_gap_without_spin_orbit_coupling_eV": 2.27, "spin_orbit_coupling_included": true, "bare_ionisation_energy_eV": 7.15, "bare_electron_affinity_eV": 3.82}, "film": {"formula": "Ba2ZnO3", "space_group": "C2/c", "lattice_lengths_A": [5.803, 11.328, 12.557], "face": "(001)", "cells_in_the_ending": 1, "outer_planes_before_relaxing": "O, Ba at 0.5 Å, BaO at 1.4 Å, Zn at 1.6 Å", "on_the_relaxed_bare_face": "each element's outermost atom lies at a depth of 0.0 Å for O, 0.3 Å for Ba and 1.4 Å for Zn", "note": "The lattice lengths are the unstrained crystal's, and the bare levels the strained film's.", "hse06_gap_eV": 4.47, "r2scan_rvv10_gap_without_spin_orbit_coupling_eV": 3.44, "spin_orbit_coupling_included": true, "bare_ionisation_energy_eV": 5.24, "bare_electron_affinity_eV": 0.77}, "fit": "2 cells of Ba₂ZnO₃(001) on 4 of SrTiO₃(100), with [100] along [011], in 60.9 Å² and 172 atoms; the film is strained by −2.6% and −4.9% in the plane and +3.3% along its normal", "values": {"valence_offset_eV": -0.44, "conduction_offset_eV": 0.7, "work_of_separation_J_per_m2": 2.4, "shortest_distance_across_A": 1.84, "interface_dipole_eV": -2.35, "alignment": "straddling (type I), with the lower conduction edge in SrTiO₃ and the higher valence edge in SrTiO₃"}, "standard_errors": {}, "definitions": {"valence_offset_eV": "The film's valence edge less the substrate's.", "conduction_offset_eV": "The film's conduction edge less the substrate's.", "work_of_separation_J_per_m2": "The energy to part the interface into two relaxed slabs, with the film still strained.", "shortest_distance_across_A": "The shortest distance between an atom of the substrate and one of the film.", "interface_dipole_eV": "How far joining raises the film's levels against the substrate's, from where a common vacuum level puts them."}, "search": ["the learned potential PET-MAD, with D3's dispersion, relaxed 32 placings of 2 pairs of endings, and has a work of separation of 2.43 J/m² for this one", "SrTiO₃ ends, before relaxing and in one cell of its face, in TiO₂, SrO at 2.0 Å", "Ba₂ZnO₃ ends, before relaxing and in one cell of its face, in O, Ba at 0.5 Å, BaO at 1.4 Å, Zn at 1.6 Å"], "other_endings": [], "bonding": "shortest distance across 1.84 Å (O–Ti, the film's atom first); contacts within 1.17 times their covalent radii and 0.7 Å of both atoms' shortest: O–Ti 6.6 per nm² at 1.84–2.27 Å, Ba–O 26.3 per nm² at 2.72–3.00 Å", "structure": {"cell_A": [[3.902, 3.902, 0.0], [-7.804, 7.804, 0.0], [0.0, 0.0, 51.2]], "symbols": "Sr O Ti O O Sr O Ti O O Sr O Ti O O Sr O Ti O O Sr O Ti O O Sr O Ti O O Sr O Ti O O Sr O Ti O O Sr O Ti O O Sr O Ti O O Sr O Ti O O Sr O Ti O O Sr O Ti O O Sr O Ti O O Sr O Ti O O Sr O Ti O O Sr O Ti O O Sr O Ti O O Sr O Ti O O Sr O Ti O O O Ba O Ba Zn O O Zn Ba O Ba O O Ba O Ba Zn O O Zn Ba O Ba O O Ba O Ba Zn O O Zn Ba O Ba O O Ba O Ba Zn O O Zn Ba O Ba O O Ba O Ba Zn O O Zn Ba O Ba O O Ba O Ba Zn O O Zn Ba O Ba O", "substrate_atoms": 100, "positions_from_the_learned_potential_A": [[-3.9, 3.9, 7.01], [-1.95, 5.85, 6.8], [-1.95, 5.85, 8.7], [-3.9, 5.85, 8.75], [-1.95, 3.9, 8.75], [-3.9, 3.9, 10.76], [-1.95, 5.85, 10.71], [-1.95, 5.85, 12.65], [-3.9, 5.85, 12.65], [-1.95, 3.9, 12.65], [-3.9, 3.9, 14.6], [-1.95, 5.85, 14.6], [-1.95, 5.85, 16.55], [-3.9, 5.85, 16.55], [-1.95, 3.9, 16.55], [-3.9, 3.9, 18.5], [-1.95, 5.85, 18.5], [-1.97, 5.86, 20.48], [-3.89, 5.76, 20.47], [-1.85, 3.89, 20.43], [-0.01, 7.81, 22.4], [-1.88, 5.8, 22.37], [-1.97, 5.88, 24.41], [-3.89, 5.87, 24.25], [-1.96, 3.91, 24.39], [-3.9, 7.81, 7.01], [-1.95, 9.75, 6.8], [-5.85, 5.85, 8.7], [-3.9, 9.75, 8.75], [-1.95, 7.8, 8.75], [-3.9, 7.8, 10.76], [-1.95, 9.75, 10.71], [-1.95, 9.76, 12.65], [-3.9, 9.76, 12.65], [-1.95, 7.8, 12.65], [-3.9, 7.8, 14.6], [-1.95, 9.76, 14.6], [-1.95, 9.76, 16.55], [-3.9, 9.76, 16.55], [-1.95, 7.8, 16.55], [-3.9, 7.8, 18.5], [-1.95, 9.76, 18.5], [-1.98, 9.76, 20.47], [-3.91, 9.85, 20.43], [-2.03, 7.8, 20.46], [-3.91, 7.79, 22.41], [-5.9, 5.91, 22.36], [-1.97, 9.75, 24.37], [-3.93, 9.72, 24.39], [-1.91, 7.8, 24.21], [-7.8, 7.81, 7.01], [-5.86, 9.75, 6.8], [1.95, 1.95, 8.7], [-0.0, 1.95, 8.75], [-5.85, 7.8, 8.75], [-7.8, 7.8, 10.76], [-5.85, 9.75, 10.71], [-5.85, 9.76, 12.65], [0.0, 1.95, 12.65], [-5.85, 7.8, 12.65], [0.0, 0.0, 14.6], [-5.85, 9.76, 14.6], [-5.85, 9.76, 16.55], [0.0, 1.95, 16.55], [-5.85, 7.8, 16.55], [0.0, 0.0, 18.5], [-5.85, 9.76, 18.5], [1.93, 1.94, 20.43], [0.01, 1.86, 20.47], [-5.76, 7.82, 20.43], [3.89, 3.89, 22.39], [-5.82, 9.74, 22.43], [1.9, 1.94, 24.31], [0.01, 1.99, 24.3], [-5.89, 7.81, 24.37], [0.0, 3.9, 7.01], [1.95, 5.85, 6.8], [-1.95, 1.95, 8.7], [-0.0, 5.85, 8.75], [1.95, 3.9, 8.75], [0.0, 3.9, 10.76], [1.95, 5.85, 10.71], [1.95, 5.85, 12.65], [0.0, 5.85, 12.65], [1.95, 3.9, 12.65], [0.0, 3.9, 14.6], [1.95, 5.85, 14.6], [1.95, 5.85, 16.55], [0.0, 5.85, 16.55], [1.95, 3.9, 16.55], [0.0, 3.9, 18.5], [1.95, 5.85, 18.5], [1.92, 5.86, 20.43], [0.02, 5.94, 20.43], [1.87, 3.9, 20.47], [-0.02, 3.92, 22.39], [1.93, 5.86, 22.42], [-1.95, 1.96, 24.32], [0.03, 5.84, 24.4], [1.98, 3.89, 24.38], [-3.45, 10.15, 44.4], [-5.58, 8.1, 44.1], [0.46, 1.74, 43.16], [2.8, 3.6, 42.9], [-0.73, 3.26, 42.97], [0.31, 4.48, 41.84], [-4.32, 9.07, 41.77], [1.44, 5.51, 40.66], [1.1, 1.96, 40.49], [2.93, 4.3, 40.24], [-3.27, 10.18, 39.49], [-5.24, 8.14, 38.98], [0.38, 2.86, 38.08], [2.31, 4.69, 37.58], [-3.93, 10.54, 36.82], [-5.99, 9.03, 36.55], [-2.44, 9.39, 36.42], [-5.2, 6.55, 35.29], [-0.55, 1.92, 35.3], [-4.12, 7.7, 34.17], [-3.75, 11.25, 34.05], [-5.3, 9.17, 33.77], [0.58, 2.96, 33.01], [2.44, 4.93, 32.51], [-2.89, 10.49, 31.61], [-4.79, 8.56, 31.22], [1.0, 2.24, 30.01], [3.31, 4.13, 30.23], [-0.18, 3.8, 29.96], [1.05, 5.0, 29.15], [-3.88, 10.0, 28.69], [-2.09, 2.33, 28.09], [0.02, 3.97, 26.4], [-1.84, 1.91, 26.32], [-3.87, 11.54, 26.4], [1.79, 1.91, 26.53], [-1.5, 4.29, 44.4], [0.28, 6.15, 44.1], [-1.49, 7.59, 43.16], [-3.05, 5.55, 42.9], [-2.68, 9.12, 42.97], [-5.54, 6.43, 41.84], [-2.37, 3.21, 41.77], [-4.41, 7.46, 40.66], [-0.85, 7.81, 40.49], [-2.92, 6.26, 40.24], [-1.32, 4.32, 39.49], [0.61, 6.19, 38.98], [-1.57, 8.72, 38.08], [-3.55, 6.64, 37.58], [-1.98, 4.69, 36.82], [-0.13, 7.08, 36.55], [-0.49, 3.53, 36.42], [0.66, 4.6, 35.29], [-2.5, 7.77, 35.3], [1.74, 5.75, 34.17], [-1.8, 5.4, 34.05], [0.55, 7.22, 33.77], [-1.37, 8.81, 33.01], [-3.41, 6.88, 32.51], [-0.94, 4.64, 31.61], [0.82, 6.72, 31.14], [-1.1, 8.29, 30.13], [-2.64, 6.16, 29.77], [-2.17, 9.82, 29.6], [-5.11, 7.45, 28.89], [-1.76, 3.97, 28.81], [-5.69, 9.37, 28.44], [-3.94, 7.83, 26.43], [-1.88, 9.67, 26.21], [-3.97, 4.0, 26.32], [-2.0, 5.98, 26.3]], "relaxed_positions_A": [[-3.9, 3.9, 7.01], [-1.95, 5.85, 6.8], [-1.95, 5.85, 8.7], [-3.9, 5.85, 8.75], [-1.95, 3.9, 8.75], [-3.9, 3.9, 10.76], [-1.95, 5.85, 10.71], [-1.95, 5.85, 12.65], [-3.9, 5.85, 12.65], [-1.95, 3.9, 12.65], [-3.9, 3.9, 14.6], [-1.95, 5.85, 14.6], [-1.95, 5.85, 16.55], [-3.9, 5.85, 16.55], [-1.95, 3.9, 16.55], [-3.9, 3.9, 18.5], [-1.95, 5.85, 18.5], [-1.96, 5.86, 20.48], [-3.9, 5.78, 20.47], [-1.86, 3.89, 20.44], [-0.01, 7.82, 22.4], [-1.89, 5.8, 22.38], [-1.96, 5.89, 24.42], [-3.89, 5.87, 24.26], [-1.96, 3.9, 24.39], [-3.9, 7.81, 7.01], [-1.95, 9.75, 6.8], [-5.85, 5.85, 8.7], [-3.9, 9.75, 8.75], [-1.95, 7.8, 8.75], [-3.9, 7.8, 10.76], [-1.95, 9.75, 10.71], [-1.95, 9.76, 12.65], [-3.9, 9.76, 12.65], [-1.95, 7.8, 12.65], [-3.9, 7.8, 14.6], [-1.95, 9.76, 14.6], [-1.95, 9.76, 16.55], [-3.9, 9.76, 16.55], [-1.95, 7.8, 16.55], [-3.9, 7.8, 18.5], [-1.95, 9.76, 18.5], [-1.96, 9.75, 20.47], [-3.91, 9.84, 20.43], [-2.02, 7.8, 20.46], [-3.9, 7.8, 22.41], [-5.91, 5.91, 22.37], [-1.96, 9.76, 24.38], [-3.93, 9.72, 24.4], [-1.91, 7.8, 24.22], [-7.8, 7.81, 7.01], [-5.86, 9.75, 6.8], [1.95, 1.95, 8.7], [-0.0, 1.95, 8.75], [-5.85, 7.8, 8.75], [-7.8, 7.8, 10.76], [-5.85, 9.75, 10.71], [-5.85, 9.76, 12.65], [0.0, 1.95, 12.65], [-5.85, 7.8, 12.65], [0.0, 0.0, 14.6], [-5.85, 9.76, 14.6], [-5.85, 9.76, 16.55], [0.0, 1.95, 16.55], [-5.85, 7.8, 16.55], [0.0, 0.0, 18.5], [-5.85, 9.76, 18.5], [1.95, 1.94, 20.42], [0.01, 1.87, 20.47], [-5.77, 7.82, 20.43], [3.89, 3.89, 22.39], [-5.83, 9.75, 22.43], [1.91, 1.95, 24.31], [0.0, 1.98, 24.31], [-5.88, 7.81, 24.37], [0.0, 3.9, 7.01], [1.95, 5.85, 6.8], [-1.95, 1.95, 8.7], [-0.0, 5.85, 8.75], [1.95, 3.9, 8.75], [0.0, 3.9, 10.76], [1.95, 5.85, 10.71], [1.95, 5.85, 12.65], [0.0, 5.85, 12.65], [1.95, 3.9, 12.65], [0.0, 3.9, 14.6], [1.95, 5.85, 14.6], [1.95, 5.85, 16.55], [0.0, 5.85, 16.55], [1.95, 3.9, 16.55], [0.0, 3.9, 18.5], [1.95, 5.85, 18.5], [1.93, 5.86, 20.43], [0.02, 5.93, 20.43], [1.88, 3.9, 20.47], [-0.02, 3.92, 22.39], [1.93, 5.85, 22.42], [-1.94, 1.96, 24.32], [0.02, 5.85, 24.4], [1.97, 3.88, 24.39], [-3.45, 10.14, 44.43], [-5.58, 8.09, 44.13], [0.46, 1.73, 43.19], [2.8, 3.59, 42.93], [-0.73, 3.25, 43.0], [0.31, 4.47, 41.87], [-4.32, 9.06, 41.8], [1.44, 5.5, 40.7], [1.1, 1.95, 40.52], [2.93, 4.29, 40.27], [-3.27, 10.17, 39.52], [-5.24, 8.13, 39.01], [0.38, 2.85, 38.11], [2.3, 4.68, 37.61], [-3.93, 10.53, 36.85], [-5.99, 9.02, 36.58], [-2.44, 9.38, 36.45], [-5.2, 6.54, 35.32], [-0.55, 1.91, 35.33], [-4.12, 7.69, 34.2], [-3.75, 11.24, 34.08], [-5.3, 9.16, 33.8], [0.58, 2.95, 33.04], [2.44, 4.92, 32.54], [-2.89, 10.48, 31.64], [-4.77, 8.55, 31.24], [1.02, 2.22, 30.07], [3.32, 4.13, 30.24], [-0.18, 3.78, 30.0], [1.05, 4.99, 29.18], [-3.87, 10.01, 28.71], [-2.09, 2.31, 28.1], [0.02, 3.96, 26.41], [-1.85, 1.91, 26.34], [-3.86, 11.55, 26.41], [1.78, 1.91, 26.57], [-1.5, 4.28, 44.43], [0.28, 6.14, 44.13], [-1.49, 7.58, 43.19], [-3.05, 5.54, 42.93], [-2.68, 9.11, 43.0], [-5.54, 6.42, 41.87], [-2.37, 3.2, 41.8], [-4.41, 7.45, 40.7], [-0.85, 7.8, 40.52], [-2.92, 6.25, 40.27], [-1.32, 4.31, 39.52], [0.61, 6.18, 39.01], [-1.57, 8.71, 38.11], [-3.55, 6.63, 37.61], [-1.98, 4.68, 36.85], [-0.13, 7.06, 36.58], [-0.49, 3.52, 36.45], [0.66, 4.59, 35.32], [-2.5, 7.76, 35.33], [1.74, 5.74, 34.2], [-1.8, 5.39, 34.08], [0.55, 7.21, 33.8], [-1.37, 8.8, 33.04], [-3.41, 6.87, 32.54], [-0.94, 4.63, 31.64], [0.82, 6.72, 31.16], [-1.1, 8.28, 30.16], [-2.66, 6.16, 29.75], [-2.16, 9.8, 29.61], [-5.06, 7.44, 28.92], [-1.76, 3.96, 28.85], [-5.68, 9.35, 28.47], [-3.94, 7.84, 26.43], [-1.88, 9.67, 26.22], [-3.95, 4.0, 26.32], [-2.0, 5.97, 26.31]], "largest_force_eV_per_A": 0.058}, "notes_on_the_results": {"warnings": ["The joined cell has rearranged, moving an atom of Ba in Ba₂ZnO₃ by 3.6 Å, and another search could end elsewhere.", "The crystals have begun to react or mix, and the values include that. These atoms have lost at least half of their shortest bonds to their own crystal, and are bonded to the other: 2 O of Ba₂ZnO₃ (from Zn to Ti)."]}, "run_times": ["structure search with the learned potential PET-MAD and D3 (172 atoms): 704 s on 16 vCPUs (AMD EPYC).", "r²SCAN+rVV10 potentials and edges of a bulk crystal in our DFT code, 2 runs (5 to 24 atoms): 4 to 14 s each on 16 vCPUs (AMD EPYC).", "HSE06 band edges of a bulk crystal in our DFT code (5 atoms): 5 s on 16 vCPUs (Intel Xeon).", "HSE06 band edges of a bulk crystal in our DFT code (24 atoms): 9 s on 60 vCPUs (AMD EPYC).", "r²SCAN+rVV10 relaxation of a slab in our DFT code, 3 runs (72 to 172 atoms): 64 to 705 s each on 16 vCPUs (AMD EPYC, Intel Xeon).", "r²SCAN+rVV10 single point of a slab in our DFT code, 3 runs (72 to 172 atoms): 36 to 196 s each on 16 vCPUs (AMD EPYC)."]}